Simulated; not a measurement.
{"formula": "Ti3IrTe6", "space_group": "R-3", "property": "Bader charges", "method": {"name": "r²SCAN, with Bader's analysis of the density", "program": "our DFT code", "known_error": "In our tests on over 100 crystals, our DFT code's and VASP's mean charges of an element differed by 0.01 e in the median, and by about 0.3 e at most, in perchlorates, where our DFT code's match a calculation with all the electrons."}, "notes": ["A Bader charge is not an oxidation state: in a salt it's usually smaller, and in an alloy it also counts how the atoms share the space.", "Our own script averages the atoms' charges, and gives any maximum of the density on a bond between two like atoms of a non-metal or metalloid to those atoms.", "Electrons between the atoms, as in an electride, count as an atom's unless the density has a maximum there.", "The values leave out spin–orbit coupling."], "caution": "The crystal's structure or ground state is in some doubt; see the notes after the results.", "structure": {"cell": {"a": 6.669, "c": 19.055}, "sites": [["Ir", "3a", 0, 0, 0], ["Ti", "3b", 0, 0, 0.5], ["Ti", "6c", 0, 0, 0.1651], ["Te", "18f", -0.0001, 0.3386, 0.0787]], "relaxed_in": "r²SCAN", "starting_structure": "a guess, made by putting other elements into a known structure and scaling its cell"}, "values": {"mean_charges_e": {"Ti": 1.41, "Ir": -0.36, "Te": -0.65}, "mean_basin_volumes_Å3": {"Ir": 20.0, "Ti": 11.3, "Te": 31.8}}, "ground_state": {"method": "r²SCAN", "program": "our DFT code", "energy_above_hull_meV_per_atom": 118, "magnetic_order": "antiferromagnetic"}, "notes_on_the_results": {"notes": ["The remaining notes are on the crystal's structure and ground state.", "DFT often gives a metal weak moments that the real one lacks, so this one's may not be real."]}, "run_times": {"this_property": ["Our DFT code, r²SCAN single point with Bader charges (20 atoms, 256 k-points, spin-polarised): 78 s on 16 vCPUs (AMD EPYC)."]}}